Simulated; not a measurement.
{"formula": "NbIrS4", "space_group": "Pmn2_1", "property": "orbital make-up of the electronic states", "method": {"name": "r²SCAN+rVV10, with Löwdin's projections of the states", "program": "our DFT code", "known_error": "In our tests on 61 crystals, our DFT code and VASP agreed within 0.05 eV on a centre and 1 point on a share nine times in ten, but another choice of orbitals often changes a share by 10 to 60% of itself, and typically moves a centre by 0.1 eV, or by 0.3 for an early metal's d and 0.7 for a metal's p."}, "notes": ["Our DFT code projects the states on free atoms' orbitals, made orthogonal by Löwdin's method, and our own script averages over energy, so counts and shares are approximate.", "A shell's centre is the mean energy of the middle 80% of its filled states, over all its element's atoms, and its marks are the means around their 10% and 90% points. Its count includes its share of the bonds, so a formally empty shell has one too.", "Energies are from the valence-band top, and states are counted down to −12 eV, or −17 for Nb 4d and S 3p. A shell may have gaps between its marks, so its centre is a mean and needn't be a level. Weight in a distant band can pull a mark far out, and the centre too.", "The shares of the highest filled and the lowest empty state are means over any states that are degenerate with them. Those within 0.3 eV can differ, since a flatter band nearby can outweigh that state.", "The rest of the states lies in shells that aren't named, such as most elements' outer s, or in no orbital, as between the atoms. Most metals' empty p shells aren't projected on, so their neighbours' counts and shares take in part of that weight.", "These states are calculated without spin–orbit coupling, which would split Ir 5d."], "caution": "The crystal's structure or ground state is in some doubt; see the notes after the results.", "structure": {"cell": {"a": 3.474, "b": 11.287, "c": 11.796}, "sites": [["Ir", "2a", 0, 0.0348, 0], ["Ir", "2a", 0, 0.2421, 0.496], ["Nb", "2a", 0, 0.5507, 1.0029], ["Nb", "2a", 0, 0.7575, 0.4954], ["S", "2a", 0, 0.0583, 0.3949], ["S", "2a", 0, 0.1867, 0.8596], ["S", "2a", 0, 0.3487, 0.1102], ["S", "2a", 0, 0.3921, 0.6385], ["S", "2a", 0, 0.5555, 0.3895], ["S", "2a", 0, 0.7003, 0.8656], ["S", "2a", 0, 0.8513, 0.1004], ["S", "2a", 0, 0.9093, 0.6308]], "relaxed_in": "r²SCAN+rVV10", "starting_structure": "a guess, made by putting other elements into another crystal's structure, and relaxing or resizing it with learned potentials"}, "values": {"filled_shells": {"Ir 5d": {"electrons_per_atom": 7.4, "centre_eV": -3.49, "lower_mark_eV": -6.0, "upper_mark_eV": -1.0}, "Nb 4d": {"electrons_per_atom": 3.9, "centre_eV": null, "lower_mark_eV": null, "upper_mark_eV": -1.2}, "S 3p": {"electrons_per_atom": 4.4, "centre_eV": -3.35, "lower_mark_eV": -6.0, "upper_mark_eV": -1.0}}, "shares_within_0.3_eV_of_the_valence_band_top_percent": {"S 3p": 73, "Ir 5d": 14, "Nb 4d": 10, "the rest": 3}, "shares_within_0.3_eV_of_the_conduction_band_bottom_percent": {"Nb 4d": 65, "S 3p": 24, "Ir 5d": 5, "the rest": 7}, "shares_of_the_highest_filled_state_percent": {"S 3p": 62, "Ir 5d": 20, "Nb 4d": 15, "the rest": 3}, "shares_of_the_lowest_empty_state_percent": {"Nb 4d": 65, "S 3p": 23, "Ir 5d": 5, "the rest": 7}}, "ground_state": {"method": "r²SCAN+rVV10", "program": "our DFT code", "energy_above_hull_meV_per_atom": 0, "magnetic_order": "none"}, "notes_on_the_results": {"notes": ["Part of Nb 4d lies far down, among the s bands, which pull its lower mark down to −10.0 eV, and can pull its centre too, which comes out at −3.79 eV, so neither is given as a value.", "The remaining notes are on the crystal's structure and ground state.", "Learned potentials relaxed some other structures of this formula and put them higher, and DFT didn't calculate them, so one may still be lower.", "In r²SCAN+rVV10, a gap as narrow as this crystal's is often half the real one, or less."]}, "run_times": {"this_property": ["Our DFT code, r²SCAN+rVV10 single point with density of states (24 atoms, 81 k-points, 400-point k-mesh for the density of states): 91 s on 16 vCPUs (AMD EPYC)."]}}